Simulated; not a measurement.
{"formula": "Fr2HgI4", "space_group": "P2_1/m", "property": "Bader charges", "method": {"name": "r²SCAN+rVV10, with Bader's analysis of the density", "program": "our DFT code", "known_error": "In our tests on over 100 crystals, our DFT code's and VASP's mean charges of an element differed by 0.01 e in the median, and by about 0.3 e at most, in perchlorates, where our DFT code's match a calculation with all the electrons."}, "notes": ["Sites are numbered by element in the order of the structure's list, and are given only where an element's atoms differ by 0.05 e or more.", "A Bader charge is not an oxidation state: in a salt it's usually smaller, and in an alloy it also counts how the atoms share the space.", "Our own script averages the atoms' charges, and gives any maximum of the density on a bond between two like atoms of a non-metal or metalloid to those atoms.", "The values leave out spin–orbit coupling.", "The remaining notes are on the crystal's structure and ground state.", "Nearly all the compounds of Fr from which the hull is built are copies of like elements' compounds, so a missing competing phase is likelier than usual.", "The gap of a halide in r²SCAN+rVV10 is typically 25 to 35% too narrow, by our tests.", "With spin–orbit coupling a gap in r²SCAN+rVV10 is usually too narrow, so it needn't be nearer the real one than the gap without."], "structure": {"cell": {"a": 7.781, "b": 8.319, "c": 11.197, "beta": 110.62}, "sites": [["Fr", "2e", 0.1952, 0.25, 0.0334], ["Fr", "2e", 0.3126, 0.25, 0.5976], ["Hg", "2e", 0.824, 0.25, 0.2272], ["I", "2e", 0.5829, 0.25, 0.3609], ["I", "2e", 0.6488, 0.25, 0.9556], ["I", "4f", 0.0586, 0.5174, 0.2906]], "relaxed_in": "r²SCAN+rVV10", "starting_structure": "a guess, made by putting other elements into another crystal's structure, with its cell estimated from like compounds, by learned potentials and a fit to DFT's volumes"}, "values": {"mean_charges_e": {"Fr": 0.84, "Hg": 0.4, "I": -0.52}, "charges_of_unlike_sites_e": {"I1": -0.5, "I2": -0.56, "I3": -0.51}, "mean_basin_volumes_Å3": {"Fr": 46.4, "Hg": 27.5, "I": 54.6}}, "ground_state": {"method": "r²SCAN+rVV10", "program": "our DFT code", "energy_above_hull_meV_per_atom": 0, "magnetic_order": "none"}, "run_times": {"this_property": ["Our DFT code, r²SCAN+rVV10 single point with Bader charges (14 atoms, 60 k-points): 34 s on 16 vCPUs (Intel Xeon)."]}}